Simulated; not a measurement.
{"material": "amorphous Si₆₆Y₃₄ oxynitride with 18% N", "family": "silicate, aluminate and oxynitride glasses", "design": {"Al": 0, "Mg": 0, "Sr": 0, "La": 0, "Y": 34, "Sc": 0, "Ta": 0, "Ti": 0, "nitrogen": 18}, "nominal_atomic_percent": {"Si": 24.64, "Y": 12.69, "O": 51.39, "N": 11.28}, "method": "One small cell of this glass, which a learned potential quenched from the melt. r²SCAN in the DFT code relaxed the atoms without spin, in a cell whose volume the potential had set, and HSE06 was run on the result. A gap lies between a cell's highest filled and lowest empty levels at Γ, so tail and defect states count. The formation energy is from the elements' crystals and O₂ and N₂ molecules, with no correction. The quench is many orders of magnitude faster than any real melt's, and the glass has no hydrogen or pores, so a deposited film may be denser or lighter. This composition may crystallise, unmix or lose nitrogen when it is really melted.", "check_against_measurements": "None of these values has been checked against measurements.", "atoms_in_the_cell": {"N": 9, "O": 40, "Si": 20, "Y": 9}, "shows_crystalline_order": false, "formation_energy_ev_per_atom": -2.793, "r2scan_gap_ev": 3.49, "hse06_gap_ev": 4.381, "relaxation": {"converged": true, "steps": 7, "energy_change_ev": -0.148, "largest_force_left_ev_per_angstrom": 0.056}, "structure_from_the_learned_potential": {"cubic_cell_side_angstrom": 10.141, "positions_angstrom": {"N": [[3.284, 6.394, 6.956], [9.371, 9.135, 6.469], [4.216, 7.165, 0.966], [9.758, 4.586, 0.985], [1.86, 5.96, 2.118], [0.598, 5.601, 7.105], [0.329, 3.297, 8.651], [0.843, 2.233, 2.163], [7.133, 9.318, 7.353]], "O": [[5.444, 1.96, 4.288], [3.612, 10.111, 4.71], [5.32, 4.479, 0.716], [8.605, 6.354, 5.462], [1.363, 0.616, 6.971], [5.27, 9.894, 2.687], [4.49, 5.924, 3.298], [5.207, 4.072, 6.995], [8.545, 6.946, 7.977], [1.742, 5.621, 9.559], [1.748, 6.096, 4.741], [2.584, 0.309, 2.274], [8.4, 2.757, 2.531], [10.102, 7.114, 0.484], [5.498, 1.423, 7.986], [6.378, 2.222, 0.475], [6.779, 6.717, 0.35], [8.196, 8.863, 4.266], [7.716, 0.147, 1.654], [8.546, 1.516, 9.545], [4.489, 9.034, 8.045], [3.792, 2.609, 1.786], [1.771, 8.203, 6.319], [0.076, 4.413, 3.627], [7.083, 6.793, 3.299], [6.413, 4.427, 4.264], [4.799, 5.923, 8.845], [1.538, 8.995, 9.567], [2.956, 4.027, 8.104], [1.044, 9.792, 4.412], [0.079, 9.519, 1.595], [9.152, 9.116, 9.301], [5.719, 6.758, 5.5], [2.495, 1.617, 10.085], [6.016, 9.708, 5.236], [9.813, 7.011, 3.327], [8.163, 4.41, 7.27], [8.078, 1.156, 5.275], [2.977, 8.06, 3.363], [6.32, 9.867, 9.805]], "Si": [[8.578, 8.566, 7.87], [3.377, 6.758, 2.392], [2.373, 1.798, 1.602], [7.334, 0.916, 0.297], [5.35, 6.02, 0.267], [0.176, 8.674, 0.271], [8.999, 5.766, 6.932], [8.455, 7.247, 4.14], [5.897, 5.936, 4.164], [7.758, 9.756, 5.719], [5.145, 0.4, 4.128], [4.144, 5.096, 7.557], [0.815, 9.557, 6.089], [1.765, 6.522, 6.279], [5.821, 9.994, 8.21], [0.782, 5.756, 0.769], [0.808, 5.834, 3.478], [1.341, 4.521, 8.317], [9.864, 3.499, 2.279], [2.486, 9.594, 3.596]], "Y": [[4.385, 2.682, 9.592], [6.724, 2.972, 5.964], [5.902, 3.148, 2.462], [3.123, 7.644, 9.12], [8.502, 3.725, 9.46], [0.668, 1.137, 8.93], [6.42, 8.458, 1.602], [4.356, 8.248, 5.988], [9.35, 0.698, 3.037]]}}, "structure_relaxed_by_dft": {"cubic_cell_side_angstrom": 10.141, "positions_angstrom": {"N": [[3.295, 6.399, 6.948], [9.39, 9.123, 6.445], [4.218, 7.196, 0.969], [9.77, 4.591, 1.02], [1.845, 5.999, 2.128], [0.606, 5.596, 7.123], [0.34, 3.295, 8.665], [0.846, 2.212, 2.167], [7.171, 9.298, 7.357]], "O": [[5.486, 1.943, 4.259], [3.606, 0.02, 4.687], [5.246, 4.489, 0.7], [8.588, 6.305, 5.462], [1.403, 0.592, 6.945], [5.297, 9.793, 2.749], [4.482, 5.92, 3.275], [5.245, 4.082, 7.117], [8.572, 6.918, 7.975], [1.743, 5.643, 9.574], [1.736, 6.118, 4.749], [2.588, 0.256, 2.224], [8.415, 2.767, 2.547], [10.07, 7.104, 0.461], [5.582, 1.426, 7.89], [6.399, 2.277, 0.426], [6.768, 6.695, 0.359], [8.123, 8.831, 4.284], [7.691, 0.226, 1.644], [8.567, 1.524, 9.523], [4.513, 9.061, 8.017], [3.798, 2.554, 1.765], [1.789, 8.199, 6.341], [0.107, 4.4, 3.648], [7.076, 6.752, 3.292], [6.368, 4.411, 4.284], [4.775, 5.992, 8.852], [1.518, 9.004, 9.6], [2.954, 4.051, 8.127], [1.059, 9.777, 4.404], [0.013, 9.481, 1.606], [9.151, 9.118, 9.287], [5.693, 6.771, 5.487], [2.489, 1.603, 10.061], [5.989, 9.73, 5.305], [9.791, 7.011, 3.342], [8.175, 4.385, 7.265], [8.076, 1.148, 5.302], [3.007, 8.066, 3.406], [6.321, 9.914, 9.783]], "Si": [[8.613, 8.542, 7.855], [3.371, 6.785, 2.387], [2.364, 1.766, 1.583], [7.34, 0.963, 0.266], [5.325, 6.033, 0.266], [0.152, 8.667, 0.27], [9.003, 5.734, 6.931], [8.424, 7.227, 4.156], [5.868, 5.935, 4.162], [7.761, 9.745, 5.739], [5.163, 0.381, 4.143], [4.152, 5.116, 7.594], [0.831, 9.542, 6.077], [1.763, 6.521, 6.292], [5.86, 9.994, 8.175], [0.773, 5.768, 0.775], [0.796, 5.843, 3.487], [1.339, 4.533, 8.343], [9.88, 3.493, 2.299], [2.498, 9.608, 3.583]], "Y": [[4.373, 2.669, 9.563], [6.687, 2.932, 5.99], [5.869, 3.157, 2.44], [3.12, 7.695, 9.114], [8.532, 3.739, 9.477], [0.653, 1.148, 8.882], [6.491, 8.467, 1.584], [4.302, 8.261, 5.942], [9.352, 0.717, 3.046]]}}, "run_times": ["a learned potential's quench at 7 K/ps in LAMMPS, 4 melts to a run, 4 runs (399 to 402 atoms): 4,473 to 4,693 s each on 4 vCPUs (AMD EPYC).", "a learned potential's quench of 6 small cells in LAMMPS (83 atoms): 190 s on 4 vCPUs (AMD EPYC).", "r²SCAN relaxation, 6 runs (78 to 83 atoms): 60 to 99 s each on 16 vCPUs (Intel Xeon).", "r²SCAN single point, 6 runs (78 to 83 atoms): 9 to 17 s each on 16 vCPUs (Intel Xeon).", "HSE06 single point, 6 runs (78 to 83 atoms): 19 to 35 s each on 16 vCPUs (Intel Xeon)."]}